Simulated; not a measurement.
{"property": "ideal tensile strength", "host": "Cu", "host_structure": "fcc", "load": "tension along [1 1 0]", "guest": "Ir on 1 of 16 Cu sites", "cell": "Cu15Ir", "series": ["The ideal strength of fcc Cu in tension along [1 1 0], with a guest on 1 of 16 Cu sites", "The ideal strength of fcc Cu in tension along [1 1 0], by its share of Ir on Cu sites"], "definition": "The crystal is stretched along [1 1 0], which is z, with its atoms and the other five stresses relaxed. The x axis is along [0 0 1]. The guests form an ordered, neutral superlattice, whether or not so much would dissolve. Its planes of guests can set the peak, so a random solution's strength may be quite different. The ideal strength is the first peak of the true stress against the engineering strain, along a path that keeps the cell's periodicity and the symmetry that the load leaves. It is an upper bound for a crystal with no defects, and real ones usually fail far below it.", "method": "r²SCAN, PBEsol and RPBE each relaxed the crystal and followed its own path, in VASP 6.6.1 (a patched build), in a cell of 16 atoms with 729 k-points and Methfessel–Paxton smearing of 0.5 eV. All values are from plane waves to 600 eV and the PAW datasets Cu_GW and Ir_sv_GW. Stresses were corrected for the basis's Pulay stress. An optimiser of ours relaxed whatever the load's symmetry leaves free, until what was left should change the stress by about 1% or 0.02 GPa, though a point, even the peak, can be some 6% high where the crystal is about to give way. The highest point was then nudged, within that symmetry, and relaxed again more tightly. A fall of under 2% or 0.12 GPa isn't counted as a peak. The peak is the highest calculated point, so its strain can be off by half a step, and its stress can be about 2% low. The runs had no spin, and at the highest stress a start from parallel moments found no lower state. With no load, the cell was also relaxed from a shake, which found nothing over 0.015 eV lower. The pure host's path, on its own usual k-mesh, was tested near its highest stress, and further back if it was unstable there. The test took the phonons by finite displacements (Phonopy), at the 32 wavevectors of a supercell of 32 atoms with 288 k-points, and long waves in every direction from the elastic constants under that stress. It misses instabilities at other wavevectors, and any that has healed by that strain. Wavevectors are in the conventional cell's reciprocal vectors. There is no spin–orbit coupling, zero-point motion or temperature.", "known_errors": "Values of this sort haven't been checked against measurements. In a sample of cases, a finer k-mesh with less smearing moved most peaks by under 1%, but several metals' by up to 7%. Where a curve pauses, the mesh can also decide whether that pause counts as the first peak, and so change the value severalfold. Single points in a second code, our DFT code, on the same structures gave most peak stresses within 2%, and all over 1 GPa within 6%. A metal's first slope is less certain than its peak. In tests of a metal with a guest, the finer mesh moved changes from the pure host of under 20% by up to 2 percentage points, so a smaller change means little.", "peak_stress_GPa": {"r2SCAN": 5.7, "PBEsol": 5.89, "RPBE": 4.81}, "strain_at_the_peak_percent": {"r2SCAN": 7.5, "PBEsol": 7.5, "RPBE": 7.5}, "how_the_path_ends": {"r2SCAN, PBEsol and RPBE": "The stress passes through a smooth peak."}, "earlier_instability": "Whether a distortion that the path forbids sets in earlier wasn't tested. In r²SCAN, in the pure host, no tested phonon or long wave is clearly unstable at a strain of 6.2%, where the stress is 98% of its highest.", "pure_host_peak_stress_on_the_same_k_points_GPa": {"r2SCAN": 5.43, "PBEsol": 5.67, "RPBE": 4.43}, "agreement_on_the_change": "The methods agree on the sign. They span 4.6 percentage points, or 80% of their mean size.", "unstrained_crystal": {"space_group": "Im-3m (229)", "conventional_cell_to_which_the_indices_refer_as_a_mean_over_the_supercell": {"r2SCAN": {"a_ang": 3.596}, "PBEsol": {"a_ang": 3.585}, "RPBE": {"a_ang": 3.689}}, "volume_that_the_guest_adds_good_to_about_1_r2SCAN_ang3": 3.5, "structure_r2SCAN": {"cell_ang": [[3.596, 0.0, 5.085], [3.596, -5.085, 0.0], [3.596, 5.085, 0.0]], "atoms_ang": ["Cu 1.815 1.284 1.284", "Cu 3.596 2.543 2.543", "Cu 5.377 3.802 3.802", "Cu 1.815 -1.284 1.284", "Cu 3.596 0.000 2.518", "Cu 5.411 1.284 3.802", "Cu 3.596 2.518 0.000", "Cu 3.596 -2.543 2.543", "Cu 5.411 -1.284 3.802", "Cu 3.596 0.000 0.000", "Cu 5.377 1.284 1.284", "Cu 5.377 -3.802 3.802", "Cu 3.596 -2.518 0.000", "Cu 5.377 -1.284 1.284", "Cu 7.192 0.000 2.567", "Ir 0.000 0.000 0.000"]}}, "path_r2SCAN": {"columns": ["strain_percent", "stress_GPa", "energy_meV_per_atom", "volume_change_percent", "strain_along_x_percent", "strain_along_y_percent", "the_Cu–Cu_bond_that_stretches_most_ang"], "rows": ["0.0 | -0.03 | 0.0 | 0.0 | 0.0 | 0.0 | 2.518", "1.0 | 1.5 | 0.6 | 0.3 | -0.8 | 0.2 | 2.55", "2.5 | 3.34 | 3.2 | 0.7 | -2.1 | 0.4 | 2.599", "5.0 | 5.15 | 10.9 | 1.2 | -4.5 | 1.0 | 2.683", "6.2 | 5.6 | 15.6 | 1.4 | -5.8 | 1.4 | 2.725", "7.5 | 5.7 | 20.5 | 1.5 | -7.3 | 1.8 | 2.767", "8.1 | 5.61 | 22.9 | 1.5 | -8.0 | 2.1 | 2.788", "8.8 | 5.48 | 25.2 | 1.5 | -8.8 | 2.4 | 2.809", "10.0 | 4.81 | 29.6 | 1.4 | -10.6 | 3.1 | 2.85"]}, "path_PBEsol_strain_percent_and_stress_GPa": "0.0 -0.01; 1.0 1.54; 2.5 3.43; 5.0 5.32; 6.2 5.78; 7.5 5.89; 8.1 5.86; 8.8 5.67; 10.0 5.05", "path_RPBE_strain_percent_and_stress_GPa": "0.0 0.01; 1.0 1.25; 2.5 2.72; 5.0 4.29; 6.2 4.67; 7.5 4.81; 8.8 4.68; 10.0 4.25", "at_the_highest_stress_r2SCAN": {"space_group": "Fmmm (69)", "stresses_xx_yy_zz_yz_xz_xy_GPa_tension_positive": [0.01, 0.01, 5.7, 0.0, 0.0, 0.0], "bonds_in_the_cell_with_their_lengths_unstrained_and_here_ang": ["2 Cu–Cu: 2.52 to 2.77", "4 Cu–Cu: 2.57 to 2.77", "4 Cu–Cu: 2.54 to 2.73", "4 Cu–Cu: 2.52 to 2.69", "2 Cu–Ir: 2.57 to 2.70", "2 Cu–Cu: 2.52 to 2.59", "4 Cu–Cu: 2.54 to 2.59", "8 more sets", "8 Cu–Cu: 2.54 to 2.51", "8 Cu–Cu: 2.57 to 2.52", "8 Cu–Cu: 2.52 to 2.47"], "structure": {"cell_ang": [[3.335, 0.0, 5.467], [3.335, -5.178, 0.0], [3.335, 5.178, 0.0]], "atoms_ang": ["Cu 1.703 1.308 1.387", "Cu 3.335 2.589 2.733", "Cu 4.967 3.870 4.079", "Cu 1.703 -1.308 1.387", "Cu 3.335 0.000 2.767", "Cu 5.038 1.308 4.079", "Cu 3.335 2.590 0.000", "Cu 3.335 -2.589 2.733", "Cu 5.038 -1.308 4.079", "Cu 3.335 0.000 0.000", "Cu 4.967 1.308 1.387", "Cu 4.967 -3.870 4.079", "Cu 3.335 -2.590 0.000", "Cu 4.967 -1.308 1.387", "Cu 6.670 0.000 2.700", "Ir 0.000 0.000 0.000"]}}, "run_times": ["r²SCAN relaxation of the crystal, in VASP, 2 runs (1 atoms): 19 to 227 s each on 16 vCPUs (AMD EPYC).", "r²SCAN relaxations of the crystal with its guest, in VASP (16 atoms): 1,579 s on 32 vCPUs (AMD EPYC).", "r²SCAN relaxations along the path, in VASP, 5 runs (16 atoms): 1,048 to 1,728 s each on 32 vCPUs (AMD EPYC, Intel Xeon).", "r²SCAN relaxations along the path, in VASP, 3 runs (1 atoms): 494 to 1,448 s each on 16 vCPUs (AMD EPYC).", "r²SCAN phonons and stiffness of the unstrained crystal, in VASP (32 atoms): 7,975 s on 32 vCPUs (AMD EPYC).", "r²SCAN phonons and stiffness of the strained crystal, in VASP (32 atoms): 3,327 s on 32 vCPUs (AMD EPYC).", "r²SCAN single point at the peak, and a trial of moments, in VASP (16 atoms): 1,405 s on 32 vCPUs (AMD EPYC).", "PBEsol relaxation of the crystal, in VASP (16 atoms): 249 s on 32 vCPUs (AMD EPYC).", "PBEsol relaxations along the path, in VASP, 3 runs (16 atoms): 1,170 to 1,339 s each on 32 vCPUs (AMD EPYC, Intel Xeon).", "PBEsol relaxation of the crystal, in VASP (1 atoms): 31 s on 16 vCPUs (AMD EPYC).", "PBEsol relaxations along the path, in VASP (1 atoms): 369 s on 16 vCPUs (AMD EPYC).", "RPBE relaxation of the crystal, in VASP (16 atoms): 433 s on 32 vCPUs (AMD EPYC).", "RPBE relaxations along the path, in VASP, 3 runs (16 atoms): 1,158 to 1,483 s each on 32 vCPUs (AMD EPYC, Intel Xeon).", "RPBE relaxation of the crystal, in VASP (1 atoms): 19 s on 16 vCPUs (AMD EPYC).", "RPBE relaxations along the path, in VASP (1 atoms): 271 s on 16 vCPUs (AMD EPYC)."]}